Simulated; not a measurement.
{"material": "Ia-3 Sc₂O₃(100) on Pca2₁ ZrO₂(100)", "family": "junctions of semiconductors and insulators", "design": {"substrate": "ZrO2 Pca2_1", "film": "Sc2O3", "fit": 1}, "method": "One abrupt interface between two stoichiometric slabs in vacuum, at 0 K, with the film strained to the substrate. Indices are on the axes of each space group's standard setting. Each crystal was relaxed beforehand in r²SCAN+rVV10 in VASP. The learned potential PET-MAD ranked its faces and endings, and with D3 chose the arrangement, and but for magnetic metals and some other magnets set the film's thinning and inner displacements and each slab's far face, which DFT holds as they are. r²SCAN+rVV10 in our DFT code (PAW, 480 eV, dipole correction) relaxed up to 6 Å on each side of the interface, and the same atoms of each slab alone, for up to three pairs of endings. The values are those of the pair with the highest work of separation less the cost of its two cuts, which is the potential's less what the bare slabs gain in DFT. Band edges are those of the unstrained bulk crystals in HSE06, plus any spin–orbit shift from r²SCAN in VASP, lined up by the atoms' potentials in each slab's middle, and followed to the interface along any field there.", "check_against_measurements": {"summary": "The valence offsets were compared with published measurements on 103 pairs, whatever face was measured, and the conduction offsets on 40, many of them derived from measured gaps. They were 0.91 and 0.93 eV off (root mean square). Half of the valence offsets were within 0.38 eV, but 19 missed by over 1 eV, and the worst by 3.9 eV. Sorted afterwards, those with a face that is said to be made neutral by a partly filled plane, or with a warning of a field, did no better than predicting no change, and those with a gap of over 6 eV were about 1.2 eV off. The work and the dipole are unchecked. About a fifth of the library was added after this comparison: most of its magnets, ordered alloys and semimetals, every crystal of over 24 atoms, and those with Pr, Nd or a noble gas.", "properties": {"valence offset": {"bar": "missed, with a mean error in a change of 0.92 eV, against a bar of 0.35 and 1.76 for predicting no change", "least_change_taken_as_resolved": "0.95 eV"}, "conduction offset": {"bar": "missed, with a mean error in a change of 0.70 eV, against a bar of 0.35 and 1.42 for predicting no change", "least_change_taken_as_resolved": "0.95 eV"}}}, "warnings": ["Only those faces of Sc₂O₃ that have small cells were tried, so it may have one of lower energy.", "Nothing tests how far the two crystals would react in time, or whether this interface could be grown. Other faces, endings or oxygen contents can give very different values."], "caution": "Some of these results are doubtful; see the notes after them.", "substrate": {"formula": "ZrO2", "space_group": "Pca2_1", "lattice_lengths_A": [5.272, 5.064, 5.085], "face": "(100)", "cells_in_the_ending": 1, "outer_planes_before_relaxing": "O, O at 0.5 Å, Zr at 1.1 Å, Zr at 1.4 Å (the cut goes through a plane of O₂, and leaves it partly filled, with O)", "on_the_relaxed_bare_face": "each element's outermost atom lies at a depth of 0.0 Å for O and 0.9 Å for Zr", "hse06_gap_eV": 5.5, "r2scan_rvv10_gap_without_spin_orbit_coupling_eV": 4.39, "spin_orbit_coupling_included": true, "bare_ionisation_energy_eV": 8.54, "bare_electron_affinity_eV": 3.04}, "film": {"formula": "Sc2O3", "space_group": "Ia-3", "lattice_lengths_A": [9.841, 9.841, 9.841], "face": "(100)", "cells_in_the_ending": 1, "outer_planes_before_relaxing": "O₂, Sc₂ at 1.2 Å, Sc₂ at 1.5 Å, O₆ at 2.3 Å (the cut goes through a plane of O₈, and leaves it partly filled, with O₂)", "on_the_relaxed_bare_face": "each element's outermost atom lies at a depth of 0.0 Å for O and 1.0 Å for Sc", "note": "The lattice lengths are the unstrained crystal's, and the bare levels the strained film's.", "hse06_gap_eV": 5.69, "r2scan_rvv10_gap_without_spin_orbit_coupling_eV": 4.42, "spin_orbit_coupling_included": false, "bare_ionisation_energy_eV": 7.97, "bare_electron_affinity_eV": 2.28}, "fit": "1 cell of Sc₂O₃(100) on 4 of ZrO₂(100), with [010] along [010], in 103.0 Å² and 328 atoms; the film is strained by +3.4% and +2.9% in the plane and −2.8% along its normal", "values": {"valence_offset_eV": 0.34, "conduction_offset_eV": 0.53, "work_of_separation_J_per_m2": 1.8, "shortest_distance_across_A": 2.09, "interface_dipole_eV": -0.23, "alignment": "staggered (type II), with the lower conduction edge in ZrO₂ and the higher valence edge in Sc₂O₃"}, "standard_errors": {}, "definitions": {"valence_offset_eV": "The film's valence edge less the substrate's.", "conduction_offset_eV": "The film's conduction edge less the substrate's.", "work_of_separation_J_per_m2": "The energy to part the interface into two relaxed slabs, with the film still strained.", "shortest_distance_across_A": "The shortest distance between an atom of the substrate and one of the film.", "interface_dipole_eV": "How far joining raises the film's levels against the substrate's, from where a common vacuum level puts them."}, "search": ["the learned potential PET-MAD, with D3's dispersion, relaxed 48 placings of 2 pairs of endings, and has a work of separation of 1.88 J/m² for this one", "ZrO₂ ends, before relaxing and in one cell of its face, in O, O at 0.5 Å, Zr at 1.1 Å, Zr at 1.4 Å (the cut goes through a plane of O₂, and leaves it partly filled, with O)", "Sc₂O₃ ends, before relaxing and in one cell of its face, in O₂, Sc₂ at 1.2 Å, Sc₂ at 1.5 Å, O₆ at 2.3 Å (the cut goes through a plane of O₈, and leaves it partly filled, with O₂)"], "other_endings": ["in the same DFT with Sc₂O₃ ending in O, Sc₂ at 1.2 Å, Sc₂ at 1.5 Å, O₇ at 2.3 Å (the cut goes through a plane of O₈, and leaves it partly filled, with O), which ranks 0.34 J/m² behind: valence offset +1.03 eV, conduction offset +1.21 eV, dipole −0.97 eV and work of separation 1.57 J/m², with a bare ionisation energy of 6.55 eV for Sc₂O₃ and O–Zr nearest across (its joined cell's furthest atom, of O, moved 1.31 Å; less sure, for a rearranged joined cell and the start of a reaction or of mixing)"], "bonding": "shortest distance across 2.09 Å (O–Zr, the film's atom first); contacts within 1.17 times their covalent radii and 0.7 Å of both atoms' shortest: O–Zr 3.9 per nm² at 2.09–2.20 Å, Sc–O 5.8 per nm² at 2.12–2.43 Å", "structure": {"cell_A": [[10.128, 0.0, 0.0], [0.0, 10.171, 0.0], [0.0, 0.0, 53.76]], "symbols": "O O Zr Zr O O O O Zr Zr O O O O Zr Zr O O O O Zr Zr O O O O Zr Zr O O O O Zr Zr O O O O Zr Zr O O O O Zr Zr O O O O Zr Zr O O O O Zr Zr O O O O Zr Zr O O O O Zr Zr O O O O Zr Zr O O O O Zr Zr O O O O Zr Zr O O O O Zr Zr O O O O Zr Zr O O O O Zr Zr O O O O Zr Zr O O O O Zr Zr O O O O Zr Zr O O O O Zr Zr O O O O Zr Zr O O O O Zr Zr O O O O Zr Zr O O O O Zr Zr O O O O Zr Zr O O O O Zr Zr O O O O Sc Sc Sc Sc O O O O O O O O O O Sc Sc Sc Sc Sc Sc Sc Sc O O O O O O O O O O O O Sc Sc Sc Sc Sc Sc Sc Sc O O O O O O O O O O O O Sc Sc Sc Sc Sc Sc Sc Sc O O O O O O O O O O O O Sc Sc Sc Sc Sc Sc Sc Sc O O O O O O O O O O O O Sc Sc Sc Sc Sc Sc Sc Sc O O O O O O O O O O O O Sc Sc Sc Sc Sc Sc Sc Sc O O O O O O O O O O O O Sc Sc Sc Sc Sc Sc Sc Sc O O O O O O O O O O Sc Sc Sc Sc O O", "substrate_atoms": 168, "positions_from_the_learned_potential_A": [[5.09, 3.84, 7.19], [2.51, 1.14, 7.37], [1.22, 2.55, 8.14], [3.83, 10.12, 8.3], [2.74, 3.48, 9.0], [0.1, 1.27, 9.25], [0.11, 3.8, 9.79], [2.77, 0.86, 10.12], [3.85, 2.54, 10.74], [1.19, 10.15, 11.02], [2.21, 3.31, 11.62], [4.89, 1.26, 12.04], [4.88, 3.8, 12.36], [2.17, 0.71, 12.83], [1.18, 2.55, 13.37], [3.88, 0.01, 13.69], [2.89, 3.25, 14.23], [0.19, 1.27, 14.75], [0.19, 3.81, 14.94], [2.89, 0.71, 15.47], [3.88, 2.55, 16.0], [1.18, 0.01, 16.33], [2.17, 3.25, 16.86], [4.87, 1.27, 17.39], [4.87, 3.81, 17.58], [2.17, 0.71, 18.1], [1.18, 2.55, 18.64], [3.88, 0.01, 18.96], [2.89, 3.25, 19.5], [0.18, 1.27, 19.97], [0.2, 3.81, 20.35], [2.86, 0.78, 20.63], [3.86, 2.51, 21.3], [1.19, 10.16, 21.49], [2.39, 3.49, 22.34], [4.99, 1.31, 22.55], [5.0, 3.85, 23.04], [2.37, 0.94, 23.05], [1.39, 2.4, 24.1], [3.73, 0.09, 24.2], [2.75, 3.67, 25.13], [9.93, 1.59, 25.04], [5.09, 8.92, 7.19], [2.51, 6.23, 7.37], [1.22, 7.64, 8.14], [3.83, 5.04, 8.3], [2.74, 8.57, 9.0], [0.1, 6.35, 9.25], [0.11, 8.89, 9.79], [2.77, 5.95, 10.12], [3.85, 7.63, 10.74], [1.19, 5.06, 11.02], [2.21, 8.4, 11.62], [4.89, 6.35, 12.04], [4.88, 8.89, 12.36], [2.17, 5.79, 12.83], [1.18, 7.64, 13.37], [3.88, 5.09, 13.69], [2.89, 8.34, 14.23], [0.19, 6.36, 14.75], [0.19, 8.9, 14.94], [2.89, 5.79, 15.47], [3.88, 7.64, 16.0], [1.18, 5.09, 16.33], [2.17, 8.34, 16.86], [4.87, 6.36, 17.39], [4.87, 8.9, 17.58], [2.17, 5.79, 18.1], [1.18, 7.64, 18.64], [3.88, 5.09, 18.96], [2.89, 8.34, 19.5], [0.18, 6.35, 20.01], [0.18, 8.88, 20.19], [2.85, 5.85, 20.76], [3.84, 7.64, 21.3], [1.21, 5.11, 21.69], [2.21, 8.44, 22.16], [4.9, 6.37, 22.58], [4.96, 8.94, 23.06], [2.22, 6.02, 23.5], [1.12, 7.72, 24.05], [3.83, 5.1, 24.16], [2.77, 8.59, 24.76], [9.86, 6.41, 25.27], [0.03, 3.84, 7.19], [7.57, 1.14, 7.37], [6.28, 2.55, 8.14], [8.89, 10.12, 8.3], [7.8, 3.48, 9.0], [5.16, 1.27, 9.25], [5.18, 3.8, 9.79], [7.83, 0.86, 10.12], [8.92, 2.54, 10.74], [6.25, 10.15, 11.02], [7.27, 3.31, 11.62], [9.95, 1.26, 12.04], [9.94, 3.8, 12.36], [7.24, 0.71, 12.83], [6.24, 2.55, 13.37], [8.95, 0.01, 13.69], [7.95, 3.25, 14.23], [5.26, 1.27, 14.75], [5.26, 3.81, 14.94], [7.95, 0.71, 15.47], [8.95, 2.55, 16.0], [6.24, 0.01, 16.33], [7.24, 3.25, 16.86], [9.93, 1.27, 17.39], [9.93, 3.81, 17.58], [7.24, 0.71, 18.1], [6.24, 2.55, 18.64], [8.95, 0.01, 18.96], [7.95, 3.25, 19.5], [5.27, 1.26, 19.99], [5.25, 3.79, 20.31], [7.94, 0.76, 20.76], [8.96, 2.52, 21.3], [6.26, 10.17, 21.61], [7.46, 3.46, 22.3], [10.06, 1.27, 22.54], [10.12, 3.83, 23.2], [7.35, 0.89, 23.44], [6.34, 2.54, 23.98], [9.05, 0.06, 24.15], [7.35, 3.93, 25.13], [4.98, 1.56, 25.12], [0.03, 8.92, 7.19], [7.57, 6.23, 7.37], [6.28, 7.64, 8.14], [8.89, 5.04, 8.3], [7.8, 8.57, 9.0], [5.16, 6.35, 9.25], [5.18, 8.89, 9.79], [7.83, 5.95, 10.12], [8.92, 7.63, 10.74], [6.25, 5.06, 11.02], [7.27, 8.4, 11.62], [9.95, 6.35, 12.04], [9.94, 8.89, 12.36], [7.24, 5.79, 12.83], [6.24, 7.64, 13.37], [8.95, 5.09, 13.69], [7.95, 8.34, 14.23], [5.26, 6.36, 14.75], [5.26, 8.9, 14.94], [7.95, 5.79, 15.47], [8.95, 7.64, 16.0], [6.24, 5.09, 16.33], [7.24, 8.34, 16.86], [9.93, 6.36, 17.39], [9.93, 8.9, 17.58], [7.24, 5.79, 18.1], [6.24, 7.64, 18.64], [8.95, 5.09, 18.96], [7.95, 8.34, 19.5], [5.24, 6.35, 20.0], [5.23, 8.9, 20.29], [7.92, 5.84, 20.71], [8.94, 7.62, 21.28], [6.25, 5.11, 21.59], [7.29, 8.43, 22.18], [9.97, 6.36, 22.61], [9.95, 8.92, 22.82], [7.36, 6.02, 23.28], [6.26, 7.58, 23.93], [8.87, 5.08, 24.18], [7.65, 8.61, 24.93], [5.23, 6.14, 25.21], [2.37, 6.29, 46.57], [10.12, 3.88, 46.57], [8.93, 3.0, 45.41], [3.57, 7.17, 45.42], [6.25, 0.0, 45.05], [1.18, 5.09, 45.54], [4.52, 8.99, 44.85], [9.89, 6.41, 44.54], [2.6, 3.76, 44.54], [7.98, 1.18, 44.85], [5.04, 6.18, 44.52], [7.46, 3.99, 44.53], [10.05, 3.71, 43.9], [7.24, 8.92, 43.97], [2.45, 6.47, 43.9], [5.26, 1.26, 43.97], [3.75, 4.99, 43.38], [8.74, 5.19, 43.38], [8.64, 0.04, 43.18], [3.86, 10.14, 43.18], [6.6, 2.67, 43.26], [0.83, 7.35, 43.17], [5.89, 7.51, 43.26], [1.53, 2.83, 43.17], [7.45, 6.52, 42.38], [10.11, 1.35, 42.44], [5.05, 3.66, 42.38], [2.39, 8.83, 42.44], [7.38, 1.01, 42.01], [5.12, 9.16, 42.01], [2.36, 4.16, 41.92], [0.01, 6.02, 41.92], [2.72, 1.38, 42.09], [7.72, 3.74, 41.82], [4.78, 6.43, 41.82], [9.78, 8.8, 42.1], [1.19, 0.0, 41.33], [6.25, 5.09, 41.2], [8.75, 7.25, 40.89], [3.71, 7.97, 40.89], [3.75, 2.93, 40.89], [8.79, 2.21, 40.89], [1.18, 5.09, 40.48], [6.25, 0.0, 40.52], [9.79, 3.74, 39.89], [4.73, 1.36, 39.89], [7.77, 8.82, 39.89], [2.7, 6.44, 39.89], [5.14, 4.1, 39.76], [7.36, 6.08, 39.76], [0.06, 0.99, 39.76], [2.31, 9.19, 39.76], [5.04, 8.77, 39.37], [2.4, 3.68, 39.36], [7.46, 1.41, 39.37], [10.1, 6.5, 39.37], [8.78, 0.0, 38.5], [3.72, 0.0, 38.5], [3.72, 5.09, 38.5], [8.78, 5.09, 38.5], [1.54, 7.63, 38.5], [5.9, 2.55, 38.5], [0.83, 2.54, 38.5], [6.6, 7.63, 38.5], [2.4, 1.41, 37.63], [5.04, 6.5, 37.63], [10.1, 8.77, 37.63], [7.46, 3.68, 37.64], [2.29, 6.08, 37.24], [0.07, 4.1, 37.24], [7.37, 9.19, 37.24], [5.13, 0.99, 37.24], [7.77, 6.44, 37.11], [2.7, 8.82, 37.11], [9.79, 1.36, 37.11], [4.73, 3.74, 37.11], [6.25, 5.09, 36.46], [1.18, 0.0, 36.46], [3.72, 2.18, 36.11], [8.78, 2.91, 36.11], [8.78, 8.0, 36.11], [3.72, 7.27, 36.11], [6.25, 0.01, 35.76], [1.18, 5.09, 35.76], [4.73, 8.83, 35.11], [9.79, 6.45, 35.11], [2.7, 3.73, 35.11], [7.77, 1.35, 35.11], [0.07, 9.19, 34.97], [2.3, 0.99, 34.97], [5.13, 6.07, 34.97], [7.37, 4.11, 34.98], [10.1, 3.69, 34.58], [7.46, 8.77, 34.58], [2.4, 6.5, 34.58], [5.04, 1.41, 34.58], [3.72, 5.09, 33.72], [8.78, 5.09, 33.72], [8.78, 0.01, 33.72], [3.72, 0.01, 33.72], [6.6, 2.55, 33.72], [0.83, 7.63, 33.72], [5.9, 7.63, 33.72], [1.54, 2.55, 33.72], [7.46, 6.49, 32.85], [10.1, 1.41, 32.85], [5.03, 3.69, 32.85], [2.4, 8.77, 32.85], [7.36, 0.99, 32.46], [5.14, 9.19, 32.46], [2.3, 4.11, 32.46], [0.06, 6.07, 32.46], [2.7, 1.35, 32.33], [7.77, 3.73, 32.33], [4.73, 6.45, 32.33], [9.79, 8.83, 32.32], [1.18, 0.0, 31.75], [6.25, 5.09, 31.7], [8.79, 7.29, 31.31], [3.75, 8.02, 31.3], [3.71, 2.89, 31.33], [8.74, 2.16, 31.31], [1.19, 5.1, 30.86], [6.25, 0.0, 30.98], [9.79, 3.72, 30.11], [4.77, 1.36, 30.42], [7.75, 8.82, 30.37], [2.72, 6.48, 30.09], [5.14, 4.09, 30.24], [7.37, 6.1, 30.23], [0.04, 0.93, 30.31], [2.32, 9.25, 30.29], [5.04, 8.77, 29.82], [2.4, 3.72, 29.79], [7.47, 1.41, 29.82], [10.11, 6.48, 29.78], [8.73, 10.17, 28.85], [3.76, 10.17, 28.87], [3.94, 5.08, 29.01], [8.58, 5.11, 29.0], [1.52, 7.91, 29.02], [5.93, 2.49, 28.93], [0.85, 2.28, 29.08], [6.6, 7.7, 28.89], [2.41, 1.44, 28.13], [5.26, 6.33, 28.21], [10.09, 8.76, 28.06], [7.27, 3.85, 28.21], [7.49, 9.05, 27.69], [5.03, 1.13, 27.77], [7.89, 6.34, 27.45], [2.61, 8.93, 27.7], [9.89, 1.28, 27.75], [4.61, 3.86, 27.47], [6.26, 5.09, 26.92], [1.18, 0.05, 26.89], [3.73, 2.22, 26.67], [8.8, 7.95, 26.59], [0.13, 9.06, 25.42], [2.41, 1.07, 25.52]], "relaxed_positions_A": [[5.09, 3.84, 7.19], [2.51, 1.14, 7.37], [1.22, 2.55, 8.14], [3.83, 10.12, 8.3], [2.74, 3.48, 9.0], [0.1, 1.27, 9.25], [0.11, 3.8, 9.79], [2.77, 0.86, 10.12], [3.85, 2.54, 10.74], [1.19, 10.15, 11.02], [2.21, 3.31, 11.62], [4.89, 1.26, 12.04], [4.88, 3.8, 12.36], [2.17, 0.71, 12.83], [1.18, 2.55, 13.37], [3.88, 0.01, 13.69], [2.89, 3.25, 14.23], [0.19, 1.27, 14.75], [0.19, 3.81, 14.94], [2.89, 0.71, 15.47], [3.88, 2.55, 16.0], [1.18, 0.01, 16.33], [2.17, 3.25, 16.86], [4.87, 1.27, 17.39], [4.87, 3.81, 17.58], [2.17, 0.71, 18.1], [1.18, 2.55, 18.64], [3.88, 0.01, 18.96], [2.89, 3.25, 19.5], [0.18, 1.27, 19.97], [0.2, 3.81, 20.34], [2.87, 0.78, 20.63], [3.86, 2.51, 21.3], [1.2, 10.16, 21.49], [2.39, 3.49, 22.33], [4.99, 1.31, 22.55], [5.0, 3.85, 23.04], [2.37, 0.94, 23.04], [1.38, 2.4, 24.1], [3.73, 0.09, 24.21], [2.74, 3.67, 25.13], [9.91, 1.61, 25.03], [5.09, 8.92, 7.19], [2.51, 6.23, 7.37], [1.22, 7.64, 8.14], [3.83, 5.04, 8.3], [2.74, 8.57, 9.0], [0.1, 6.35, 9.25], [0.11, 8.89, 9.79], [2.77, 5.95, 10.12], [3.85, 7.63, 10.74], [1.19, 5.06, 11.02], [2.21, 8.4, 11.62], [4.89, 6.35, 12.04], [4.88, 8.89, 12.36], [2.17, 5.79, 12.83], [1.18, 7.64, 13.37], [3.88, 5.09, 13.69], [2.89, 8.34, 14.23], [0.19, 6.36, 14.75], [0.19, 8.9, 14.94], [2.89, 5.79, 15.47], [3.88, 7.64, 16.0], [1.18, 5.09, 16.33], [2.17, 8.34, 16.86], [4.87, 6.36, 17.39], [4.87, 8.9, 17.58], [2.17, 5.79, 18.1], [1.18, 7.64, 18.64], [3.88, 5.09, 18.96], [2.89, 8.34, 19.5], [0.18, 6.35, 20.0], [0.18, 8.88, 20.19], [2.86, 5.84, 20.75], [3.84, 7.64, 21.3], [1.21, 5.11, 21.69], [2.21, 8.44, 22.15], [4.9, 6.37, 22.57], [4.96, 8.94, 23.06], [2.22, 6.01, 23.49], [1.11, 7.72, 24.05], [3.83, 5.09, 24.16], [2.76, 8.58, 24.76], [9.88, 6.4, 25.25], [0.03, 3.84, 7.19], [7.57, 1.14, 7.37], [6.28, 2.55, 8.14], [8.89, 10.12, 8.3], [7.8, 3.48, 9.0], [5.16, 1.27, 9.25], [5.18, 3.8, 9.79], [7.83, 0.86, 10.12], [8.92, 2.54, 10.74], [6.25, 10.15, 11.02], [7.27, 3.31, 11.62], [9.95, 1.26, 12.04], [9.94, 3.8, 12.36], [7.24, 0.71, 12.83], [6.24, 2.55, 13.37], [8.95, 0.01, 13.69], [7.95, 3.25, 14.23], [5.26, 1.27, 14.75], [5.26, 3.81, 14.94], [7.95, 0.71, 15.47], [8.95, 2.55, 16.0], [6.24, 0.01, 16.33], [7.24, 3.25, 16.86], [9.93, 1.27, 17.39], [9.93, 3.81, 17.58], [7.24, 0.71, 18.1], [6.24, 2.55, 18.64], [8.95, 0.01, 18.96], [7.95, 3.25, 19.5], [5.27, 1.26, 19.98], [5.25, 3.8, 20.3], [7.95, 0.76, 20.76], [8.97, 2.52, 21.31], [6.26, 10.16, 21.61], [7.45, 3.45, 22.3], [10.07, 1.27, 22.54], [10.11, 3.83, 23.18], [7.34, 0.88, 23.43], [6.34, 2.54, 23.99], [9.05, 0.05, 24.15], [7.35, 3.94, 25.12], [4.98, 1.56, 25.12], [0.03, 8.92, 7.19], [7.57, 6.23, 7.37], [6.28, 7.64, 8.14], [8.89, 5.04, 8.3], [7.8, 8.57, 9.0], [5.16, 6.35, 9.25], [5.18, 8.89, 9.79], [7.83, 5.95, 10.12], [8.92, 7.63, 10.74], [6.25, 5.06, 11.02], [7.27, 8.4, 11.62], [9.95, 6.35, 12.04], [9.94, 8.89, 12.36], [7.24, 5.79, 12.83], [6.24, 7.64, 13.37], [8.95, 5.09, 13.69], [7.95, 8.34, 14.23], [5.26, 6.36, 14.75], [5.26, 8.9, 14.94], [7.95, 5.79, 15.47], [8.95, 7.64, 16.0], [6.24, 5.09, 16.33], [7.24, 8.34, 16.86], [9.93, 6.36, 17.39], [9.93, 8.9, 17.58], [7.24, 5.79, 18.1], [6.24, 7.64, 18.64], [8.95, 5.09, 18.96], [7.95, 8.34, 19.5], [5.25, 6.35, 19.99], [5.23, 8.9, 20.28], [7.92, 5.83, 20.7], [8.94, 7.62, 21.28], [6.26, 5.11, 21.59], [7.29, 8.42, 22.18], [9.97, 6.36, 22.6], [9.95, 8.92, 22.82], [7.36, 6.02, 23.28], [6.25, 7.57, 23.94], [8.86, 5.07, 24.18], [7.65, 8.59, 24.93], [5.24, 6.14, 25.2], [2.38, 6.3, 46.58], [10.13, 3.88, 46.58], [8.94, 3.0, 45.43], [3.58, 7.18, 45.43], [6.25, 0.01, 45.06], [1.19, 5.09, 45.55], [4.52, 9.0, 44.86], [9.9, 6.42, 44.55], [2.61, 3.77, 44.55], [7.99, 1.19, 44.86], [5.05, 6.18, 44.53], [7.46, 4.0, 44.54], [10.05, 3.71, 43.91], [7.25, 8.92, 43.98], [2.46, 6.48, 43.91], [5.26, 1.26, 43.98], [3.76, 4.99, 43.39], [8.75, 5.19, 43.39], [8.64, 0.04, 43.19], [3.86, 10.14, 43.2], [6.61, 2.67, 43.28], [0.84, 7.35, 43.18], [5.9, 7.51, 43.28], [1.54, 2.83, 43.18], [7.46, 6.52, 42.4], [10.12, 1.36, 42.46], [5.05, 3.66, 42.4], [2.4, 8.83, 42.45], [7.39, 1.02, 42.02], [5.12, 9.17, 42.02], [2.36, 4.16, 41.93], [0.02, 6.02, 41.93], [2.72, 1.38, 42.11], [7.73, 3.75, 41.83], [4.78, 6.44, 41.83], [9.79, 8.8, 42.11], [1.19, 0.01, 41.34], [6.25, 5.09, 41.22], [8.75, 7.26, 40.9], [3.71, 7.97, 40.9], [3.75, 2.93, 40.9], [8.79, 2.22, 40.9], [1.19, 5.09, 40.49], [6.25, 0.01, 40.53], [9.8, 3.74, 39.9], [4.73, 1.36, 39.9], [7.77, 8.82, 39.9], [2.71, 6.44, 39.9], [5.14, 4.11, 39.77], [7.37, 6.08, 39.77], [0.07, 0.99, 39.77], [2.31, 9.2, 39.77], [5.04, 8.78, 39.38], [2.4, 3.69, 39.38], [7.47, 1.41, 39.38], [10.11, 6.5, 39.38], [8.79, 0.01, 38.51], [3.72, 0.01, 38.51], [3.72, 5.1, 38.51], [8.79, 5.09, 38.51], [1.54, 7.64, 38.51], [5.9, 2.55, 38.51], [0.84, 2.55, 38.51], [6.61, 7.64, 38.51], [2.41, 1.41, 37.65], [5.04, 6.5, 37.65], [10.1, 8.78, 37.65], [7.47, 3.69, 37.65], [2.3, 6.08, 37.26], [0.08, 4.11, 37.26], [7.37, 9.2, 37.25], [5.13, 0.99, 37.25], [7.77, 6.44, 37.12], [2.71, 8.82, 37.12], [9.8, 1.36, 37.12], [4.73, 3.75, 37.12], [6.26, 5.09, 36.47], [1.19, 0.01, 36.47], [3.72, 2.19, 36.12], [8.79, 2.92, 36.12], [8.78, 8.0, 36.12], [3.72, 7.27, 36.12], [6.25, 0.01, 35.77], [1.19, 5.09, 35.77], [4.73, 8.83, 35.12], [9.8, 6.45, 35.12], [2.71, 3.74, 35.12], [7.77, 1.36, 35.12], [0.08, 9.19, 34.99], [2.3, 1.0, 34.99], [5.13, 6.08, 34.99], [7.38, 4.11, 34.99], [10.11, 3.69, 34.6], [7.47, 8.77, 34.59], [2.4, 6.5, 34.6], [5.04, 1.41, 34.6], [3.72, 5.09, 33.73], [8.79, 5.09, 33.73], [8.79, 0.01, 33.73], [3.72, 0.01, 33.73], [6.61, 2.55, 33.73], [0.84, 7.64, 33.73], [5.9, 7.63, 33.73], [1.54, 2.55, 33.73], [7.47, 6.5, 32.86], [10.11, 1.42, 32.86], [5.04, 3.69, 32.86], [2.4, 8.77, 32.87], [7.36, 1.0, 32.47], [5.14, 9.19, 32.47], [2.31, 4.11, 32.47], [0.07, 6.08, 32.47], [2.71, 1.36, 32.34], [7.77, 3.74, 32.34], [4.74, 6.45, 32.34], [9.8, 8.83, 32.34], [1.19, 0.01, 31.77], [6.26, 5.1, 31.72], [8.8, 7.29, 31.34], [3.76, 8.02, 31.33], [3.72, 2.9, 31.35], [8.75, 2.16, 31.33], [1.19, 5.1, 30.88], [6.26, 0.01, 31.0], [9.79, 3.73, 30.13], [4.76, 1.36, 30.42], [7.76, 8.83, 30.38], [2.72, 6.48, 30.11], [5.15, 4.09, 30.25], [7.37, 6.1, 30.24], [0.05, 0.92, 30.32], [2.33, 9.25, 30.31], [5.05, 8.77, 29.83], [2.41, 3.72, 29.79], [7.47, 1.41, 29.83], [10.11, 6.49, 29.79], [8.74, 10.18, 28.88], [3.77, 10.17, 28.9], [3.93, 5.08, 29.03], [8.59, 5.12, 29.02], [1.53, 7.91, 29.05], [5.93, 2.5, 28.96], [0.85, 2.29, 29.09], [6.6, 7.7, 28.92], [2.41, 1.42, 28.13], [5.26, 6.33, 28.22], [10.11, 8.77, 28.07], [7.27, 3.86, 28.22], [7.5, 9.05, 27.71], [5.03, 1.14, 27.78], [7.91, 6.34, 27.46], [2.62, 8.92, 27.72], [9.89, 1.28, 27.76], [4.61, 3.87, 27.47], [6.26, 5.1, 26.95], [1.19, 0.04, 26.92], [3.73, 2.22, 26.7], [8.81, 7.96, 26.62], [0.13, 9.07, 25.42], [2.4, 1.07, 25.52]], "largest_force_eV_per_A": 0.04}, "notes_on_the_results": {"warnings": ["ZrO₂'s bare levels, and so the dipole, are those of its partly filled plane, and may be far from a real surface's. So may the line-up, where the crystals hardly bond.", "Sc₂O₃'s bare levels, and so the dipole, are those of its partly filled plane, and may be far from a real surface's. So may the line-up, where the crystals hardly bond."]}, "run_times": ["structure search with the learned potential PET-MAD and D3 (328 atoms): 938 s on 16 vCPUs (AMD EPYC).", "r²SCAN+rVV10 potentials and edges of a bulk crystal in our DFT code, 2 runs (12 to 40 atoms): 8 to 10 s each on 16 vCPUs (Intel Xeon).", "HSE06 band edges of a bulk crystal in our DFT code (12 atoms): 8 s on 16 vCPUs (AMD EPYC).", "HSE06 band edges of a bulk crystal in our DFT code (40 atoms): 41 s on 60 vCPUs (AMD EPYC).", "r²SCAN+rVV10 relaxation of a slab in our DFT code, 5 runs (160 to 328 atoms): 147 to 3,197 s each on 16 vCPUs (Intel Xeon).", "r²SCAN+rVV10 single point of a slab in our DFT code, 5 runs (160 to 328 atoms): 51 to 501 s each on 16 vCPUs (AMD EPYC, Intel Xeon)."]}